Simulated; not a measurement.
{"property": "how strain changes a point defect's energies", "host": "germanium", "formula": "Ge", "defect": "As on a site of Ge paired with a vacancy of Ge", "symbol": "As_Ge–v_Ge", "method": "Plane-wave PAW DFT, in a supercell of 256 sites with one k-point away from Γ, Gaussian smearing of 0.01 eV and no symmetry, at 0 K and without vibrations, dispersion or spin–orbit coupling. Each charge starts from its own lowest site, structure and spin, which a search of many sites, rebonded shapes and random moves had found in r²SCAN and HSE06, without strain and with an older build. Other low shapes or spins were tried again here, and any that came lower was taken. HSE06 relaxed the atoms to 0.005 eV/Å without strain, and to 0.01 at each strain of the series. DD-r²SCAN and r²SCAN each moved the atoms again, without strain. Each method has its own lattice and elastic constants, and its cutoff's middle is 390 eV in HSE06, 450 eV in DD-r²SCAN and 450 eV in r²SCAN. DD-r²SCAN is a dielectric-dependent global hybrid on r²SCAN, whose 5.8% of exact exchange is the inverse of r²SCAN's optical permittivity. Each relaxed cell was searched for lower electronic states, with an open shell's net spin held. A strained one starts from the unstrained structure and magnetic order, so another form may come lower under strain. Dipoles come from the stress less the perfect supercell's, averaged over the defect's own symmetry. Charged formation energies have Kumagai and Oba's correction, with r²SCAN's static permittivity and its slope in the strain. Their dipoles take the band edge's own slope, in place of the program's estimated offset.", "known_error": "Against measurements, and as a share of their mean size, HSE06 missed the volumes of 12 dopants in Si, Ge, GaAs and diamond by 20% on average, the pressure shifts of 16 levels in Si, Ge, GaAs and InP by 19%, and the traceless dipoles of 6 defects in Si and diamond by 26%, with every clear sign right. Most of those levels' shifts are largely the band's own. No other host was checked, and so no oxide or nitride.", "definitions": "Strain and stress are positive in tension. The conventional cell's a lies along x and its b in the plane of x and y, and tensors are listed as xx, yy, zz, yz, xz and xy. The elastic dipole is minus the formation energy's slope in the strain, with the atoms' chemical potentials fixed. The relaxation volume is that energy's slope in the pressure, where 1 Å³ is 6.24 meV/GPa. It's the crystal's change of volume at a fixed number of sites. An atom's listed neighbours are only its nearest, and may leave out bonds that are over about a tenth longer. So these volumes and the series leave out the new site that a vacancy's atom may take elsewhere, which its formation volume and enthalpy would include. A charged defect's values depend on where its electrons go, and have the Fermi level tied to the valence band's top unless they name the conduction band. Where a strain splits either edge, dipoles and slopes take its mean, while the series takes the highest valence state and the lowest conduction one. Germanium's gap and conduction edge are taken at L, as in the real crystal, though a method can put Γ lower. Under biaxial strain the crystal is a film on the named plane with a free face, and under uniaxial stress a bar along the named direction with free sides, both by linear elasticity. Slopes are for the printed orientation under each equivalent plane or direction. The series takes at each sign the one that lowers the energy most, as if the defect could turn. Each charge is oriented and turned by itself, so the difference of two charges' printed slopes needn't be a level's.", "notes": ["In this host relaxation volumes, and the slopes that follow from them, depend on the supercell's size. In r²SCAN a larger supercell changed 9 of 13 tested states' relaxation volumes in this host by 12 to 36%.", "At the charge -1: Another spin lay close in the search, so the spin is uncertain.", "By the search it can also take the charge -3, at which it wasn't strained."], "host_crystal": {"space_group": "Fd-3m", "a_b_c_Å": {"HSE06": [5.686, 5.686, 5.686], "DD-r²SCAN": [5.667, 5.667, 5.667], "r²SCAN": [5.676, 5.676, 5.676]}, "volume_per_atom_Å3": {"HSE06": 22.98, "DD-r²SCAN": 22.75, "r²SCAN": 22.86}, "bulk_modulus_GPa": {"HSE06": 72, "DD-r²SCAN": 74, "r²SCAN": 72}, "elastic_constants_in_HSE06_GPa": {"C11": 128, "C12": 44, "C44": 68}, "band_gap_eV": {"HSE06": 0.74, "DD-r²SCAN": 0.67, "r²SCAN": 0.43}, "gap_under_pressure_meV_per_GPa": {"HSE06": 50.6, "DD-r²SCAN": 48.3, "r²SCAN": 46.5}, "dipole_to_add_per_unit_charge_for_the_conduction_band_in_HSE06_eV": [3.7, 3.7, 3.7, 0.0, 0.0, 0.0]}, "states": [{"charge": 0, "net_spin_μB": 1, "structure_in_HSE06": {"point_group_within_0.04_Å": "m", "in_words": "One As has 3 Ge at 2.48 to 2.49 Å, and lies 0.20 Å from a site of Ge, which in the perfect crystal has 4 neighbours at a mean 2.46 Å. A site of Ge, which in the perfect crystal has 4 neighbours at a mean 2.46 Å, is empty, with 2 Ge at 2.10 Å, 1 As at 2.27 Å and 1 Ge at 2.29 Å from its middle. The host's other largest moves are Ge by 0.42 Å and Ge by 0.42 Å. The largest moments, in μB, are 0.34 on Ge.", "nearest_atoms_Å": ["As 0.65 0.66 -0.65", "Ge 0.45 -2.03 1.81", "Ge -1.81 -2.03 -0.45", "Ge -1.99 0.64 1.99", "Ge 2.17 -0.58 -2.17", "Ge -0.57 2.19 -2.18", "Ge 2.18 2.19 0.57"]}, "Bader_charges_and_volumes_in_HSE06": "As -0.38 e and 28.7 Å³", "elastic_dipole_eV": {"HSE06": [-9.6, -3.6, -9.6, -2.6, -8.1, 2.6], "DD-r²SCAN": [-9.1, -3.6, -9.1, -2.7, -7.8, 2.7], "r²SCAN": [-8.9, -4.1, -8.9, -2.8, -7.4, 2.8]}, "relaxation_volume_Å3": {"HSE06": -16.9, "DD-r²SCAN": -15.8, "r²SCAN": -16.3}, "slopes_of_the_formation_energy": {"meV_per_%_of_biaxial_strain": {"(0 0 1), (1 0 0)": {"HSE06": 65, "DD-r²SCAN": 63, "r²SCAN": 68}, "(0 1 0)": {"HSE06": 168, "DD-r²SCAN": 158, "r²SCAN": 148}}, "meV_per_%_of_strain_under_uniaxial_stress": {"[1 1 0], [0 1 -1]": {"HSE06": 5, "DD-r²SCAN": 3, "r²SCAN": 4}, "[1 -1 0], [0 1 1]": {"HSE06": 59, "DD-r²SCAN": 59, "r²SCAN": 62}, "[1 0 -1]": {"HSE06": -1, "DD-r²SCAN": -2, "r²SCAN": -2}, "[1 0 1]": {"HSE06": 165, "DD-r²SCAN": 156, "r²SCAN": 148}}}}, {"charge": -1, "net_spin_μB": 2, "structure_in_HSE06": {"point_group_within_0.04_Å": "3m", "in_words": "One As has 3 Ge at 2.49 Å, and lies 0.21 Å from a site of Ge, which in the perfect crystal has 4 neighbours at a mean 2.46 Å. A site of Ge, which in the perfect crystal has 4 neighbours at a mean 2.46 Å, is empty, with 3 Ge at 2.12 Å and 1 As at 2.25 Å from its middle. The host's other largest moves are Ge by 0.35 Å, Ge by 0.35 Å and Ge by 0.35 Å. The largest moments, in μB, are 0.24 on Ge, 0.24 on Ge and 0.24 on Ge.", "nearest_atoms_Å": ["As 0.65 -0.65 -0.65", "Ge -1.90 1.90 -0.51", "Ge 0.51 1.90 1.90", "Ge -1.90 -0.51 1.90", "Ge -0.58 -2.18 -2.18", "Ge 2.18 0.58 -2.18", "Ge 2.18 -2.18 0.58"]}, "Bader_charges_and_volumes_in_HSE06": "As -0.36 e and 28.2 Å³", "elastic_dipole_eV": {"HSE06": [-7.4, -7.4, -7.4, 3.2, -3.2, -3.2], "DD-r²SCAN": [-7.3, -7.3, -7.3, 3.2, -3.2, -3.2], "r²SCAN": [-7.3, -7.3, -7.3, 3.1, -3.1, -3.1]}, "relaxation_volume_Å3": {"HSE06": -16.5, "DD-r²SCAN": -15.8, "r²SCAN": -16.2}, "relaxation_volume_with_the_Fermi_level_at_the_conduction_band_Å3": {"HSE06": -24.6, "DD-r²SCAN": -23.5, "r²SCAN": -23.7}, "slopes_of_the_formation_energy": {"meV_per_%_of_biaxial_strain": {"(0 0 1), (0 1 0), (1 0 0)": {"HSE06": 97, "DD-r²SCAN": 95, "r²SCAN": 95}}, "meV_per_%_of_strain_under_uniaxial_stress": {"[1 1 0], [1 0 1], [0 1 -1]": {"HSE06": 80, "DD-r²SCAN": 79, "r²SCAN": 78}, "[1 -1 0], [1 0 -1], [0 1 1]": {"HSE06": 15, "DD-r²SCAN": 14, "r²SCAN": 14}}}}, {"charge": -2, "net_spin_μB": 1, "structure_in_HSE06": {"point_group_within_0.04_Å": "m", "in_words": "One As has 3 Ge at 2.49 Å, and lies 0.22 Å from a site of Ge, which in the perfect crystal has 4 neighbours at a mean 2.46 Å. A site of Ge, which in the perfect crystal has 4 neighbours at a mean 2.46 Å, is empty, with 3 Ge at 2.02 to 2.05 Å and 1 As at 2.24 Å from its middle. The host's other largest moves are Ge by 0.45 Å, Ge by 0.44 Å and Ge by 0.44 Å. The largest moments, in μB, are 0.17 on Ge and 0.15 on Ge.", "nearest_atoms_Å": ["As -0.65 0.65 0.65", "Ge 1.81 0.51 -1.82", "Ge 1.77 -1.93 0.47", "Ge -0.47 -1.93 -1.79", "Ge 0.59 2.18 2.17", "Ge -2.16 2.19 -0.59", "Ge -2.17 -0.59 2.17"]}, "Bader_charges_and_volumes_in_HSE06": "As -0.35 e and 27.6 Å³", "elastic_dipole_eV": {"HSE06": [-8.9, -5.1, -8.9, 0.6, -5.2, -0.6], "DD-r²SCAN": [-8.6, -4.9, -8.6, 0.5, -5.1, -0.5], "r²SCAN": [-8.5, -5.0, -8.5, 0.6, -5.0, -0.6]}, "relaxation_volume_Å3": {"HSE06": -16.9, "DD-r²SCAN": -16.0, "r²SCAN": -16.3}, "relaxation_volume_with_the_Fermi_level_at_the_conduction_band_Å3": {"HSE06": -33.2, "DD-r²SCAN": -31.5, "r²SCAN": -31.2}, "slopes_of_the_formation_energy": {"meV_per_%_of_biaxial_strain": {"(0 0 1), (1 0 0)": {"HSE06": 78, "DD-r²SCAN": 75, "r²SCAN": 75}, "(0 1 0)": {"HSE06": 142, "DD-r²SCAN": 138, "r²SCAN": 135}}, "meV_per_%_of_strain_under_uniaxial_stress": {"[1 1 0], [0 1 -1]": {"HSE06": 44, "DD-r²SCAN": 42, "r²SCAN": 43}, "[1 -1 0], [0 1 1]": {"HSE06": 32, "DD-r²SCAN": 31, "r²SCAN": 31}, "[1 0 -1]": {"HSE06": 17, "DD-r²SCAN": 15, "r²SCAN": 15}, "[1 0 1]": {"HSE06": 122, "DD-r²SCAN": 120, "r²SCAN": 117}}}}], "levels": [{"transition": "(0/-1)", "above_the_valence_band_eV": {"HSE06": 0.18, "DD-r²SCAN": 0.14, "r²SCAN": 0.05}, "growth_of_its_distance_from_the_valence_band_meV_per_GPa": {"HSE06": 3, "DD-r²SCAN": 0, "r²SCAN": 0}, "growth_of_its_distance_from_the_conduction_band_meV_per_GPa": {"HSE06": 48, "DD-r²SCAN": 48, "r²SCAN": 46}}, {"transition": "(-1/-2)", "above_the_valence_band_eV": {"HSE06": 0.44, "DD-r²SCAN": 0.41, "r²SCAN": 0.3}, "growth_of_its_distance_from_the_valence_band_meV_per_GPa": {"HSE06": -3, "DD-r²SCAN": -1, "r²SCAN": -1}, "growth_of_its_distance_from_the_conduction_band_meV_per_GPa": {"HSE06": 53, "DD-r²SCAN": 50, "r²SCAN": 47}}], "agreement_of_the_methods": "Each of the defect's volumes and slopes has 3 methods. Of the 20 that aren't close to zero, they agree on every sign, and their range is a median 5% of the largest size.", "series_in_HSE06": {"hydrostatic_pressure": {"volume_change_%": [-1.5, 0.0, 1.5], "pressure_GPa": [1.13, 0.0, -1.04], "band_gap_eV": [0.796, 0.74, 0.686], "charge_0": {"change_in_formation_energy_meV": [-126, 0, 103], "mean_distance_from_As_to_its_3_nearest_Ge_Å": [2.476, 2.485, 2.494], "mean_distance_from_an_empty_site_of_Ge_to_its_neighbours_Å": [2.146, 2.19, 2.235]}, "charge_-1": {"change_in_formation_energy_meV": [-123, 0, 101], "mean_distance_from_As_to_its_3_nearest_Ge_Å": [2.477, 2.486, 2.495], "mean_distance_from_an_empty_site_of_Ge_to_its_neighbours_Å": [2.111, 2.151, 2.192]}, "charge_-2": {"change_in_formation_energy_meV": [-127, 0, 106], "mean_distance_from_As_to_its_3_nearest_Ge_Å": [2.478, 2.487, 2.496], "mean_distance_from_an_empty_site_of_Ge_to_its_neighbours_Å": [2.053, 2.085, 2.12]}, "(0/-1)_above_the_valence_band_eV": [0.183, 0.18, 0.179], "(-1/-2)_above_the_valence_band_eV": [0.439, 0.443, 0.447]}, "biaxial_strain_on_(0 0 1)_unless_another_is_named": {"strain_%": [-2.0, -1.0, 0.0, 1.0, 2.0], "stress_GPa": [-3.05, -1.47, 0.0, 1.36, 2.62], "volume_change_per_unit_strain": 1.3, "band_gap_eV": [0.715, 0.735, 0.74, 0.598, 0.45], "rise_of_the_valence_top_beyond_its_mean_slope_meV": [101, 48, 0, 91, 179], "what_spin–orbit_coupling_would_add_to_that_rise_meV": [1, 0, 0, -35, -54], "charge_0": {"plane": ["(0 1 0)", "(0 1 0)", null, "(0 0 1)", "(0 0 1)"], "change_in_formation_energy_meV": [-448, -196, 0, 44, 56], "mean_distance_from_As_to_its_3_nearest_Ge_Å": [2.472, 2.478, 2.485, 2.493, 2.501], "mean_distance_from_an_empty_site_of_Ge_to_its_neighbours_Å": [2.127, 2.156, 2.19, 2.23, 2.271]}, "charge_-1": {"change_in_formation_energy_meV": [-395, -170, 0, -15, -64], "mean_distance_from_As_to_its_3_nearest_Ge_Å": [2.473, 2.479, 2.486, 2.494, 2.503], "mean_distance_from_an_empty_site_of_Ge_to_its_neighbours_Å": [2.089, 2.117, 2.151, 2.187, 2.229]}, "charge_-2": {"plane": ["(0 1 0)", "(0 1 0)", null, "(0 0 1)", "(0 0 1)"], "change_in_formation_energy_meV": [-562, -259, 0, -126, -278], "mean_distance_from_As_to_its_3_nearest_Ge_Å": [2.472, 2.48, 2.487, 2.495, 2.503], "mean_distance_from_an_empty_site_of_Ge_to_its_neighbours_Å": [2.034, 2.058, 2.085, 2.119, 2.147]}, "(0/-1)_above_the_valence_band_eV": [0.233, 0.207, 0.18, 0.121, 0.061], "(-1/-2)_above_the_valence_band_eV": [0.276, 0.353, 0.443, 0.331, 0.229]}, "uniaxial_stress_along_[1 1 0]_unless_another_is_named": {"strain_%": [-1.0, 0.0, 1.0], "stress_GPa": [-1.42, 0.0, 1.35], "volume_change_per_unit_strain": 0.64, "band_gap_eV": [0.639, 0.74, 0.616], "rise_of_the_valence_top_beyond_its_mean_slope_meV": [68, 0, 44], "what_spin–orbit_coupling_would_add_to_that_rise_meV": [-27, 0, -12], "charge_0": {"direction": ["[1 0 1]", null, "[1 0 -1]"], "change_in_formation_energy_meV": [-180, 0, -9], "mean_distance_from_As_to_its_3_nearest_Ge_Å": [2.478, 2.485, 2.485], "mean_distance_from_an_empty_site_of_Ge_to_its_neighbours_Å": [2.175, 2.19, 2.206]}, "charge_-1": {"direction": ["[1 1 0]", null, "[1 -1 0]"], "change_in_formation_energy_meV": [-160, 0, -36], "mean_distance_from_As_to_its_3_nearest_Ge_Å": [2.479, 2.486, 2.487], "mean_distance_from_an_empty_site_of_Ge_to_its_neighbours_Å": [2.134, 2.151, 2.167]}, "charge_-2": {"direction": ["[1 0 1]", null, "[1 0 -1]"], "change_in_formation_energy_meV": [-271, 0, -77], "mean_distance_from_As_to_its_3_nearest_Ge_Å": [2.48, 2.487, 2.488], "mean_distance_from_an_empty_site_of_Ge_to_its_neighbours_Å": [2.071, 2.085, 2.098]}, "(0/-1)_above_the_valence_band_eV": [0.201, 0.18, 0.153], "(-1/-2)_above_the_valence_band_eV": [0.332, 0.443, 0.402]}}, "run_times": ["r²SCAN relaxation and search for lower states of the perfect supercell, in the DFT code (256 atoms): 252 s on 32 vCPUs (AMD EPYC).", "r²SCAN relaxation, in the DFT code, 4 runs (255 atoms): 477 to 883 s each on 32 vCPUs (AMD EPYC 9755).", "HSE06 relaxation and search for lower states of the perfect supercell, in the DFT code (256 atoms): 84 s on one H200.", "HSE06 relaxation and search for lower states, in the DFT code, 3 runs (255 atoms): 111 to 119 s each on one H100.", "HSE06 relaxations and searches for lower states under strain of the perfect supercell, in the DFT code, 7 runs (256 atoms): 146 to 286 s each on one H200.", "HSE06 relaxations and searches for lower states under strain, in the DFT code, 3 runs (255 atoms): 694 to 756 s each on one H100.", "r²SCAN relaxation, in the DFT code, 2 runs (255 atoms): 394 to 696 s each on 16 vCPUs (AMD EPYC 9755).", "HSE06 relaxation, in the DFT code, 2 runs (255 atoms): 29 to 43 s each on one H100.", "DD-r²SCAN relaxation and search for lower states of the perfect supercell, in the DFT code (256 atoms): 108 s on one H200.", "DD-r²SCAN relaxation and search for lower states, in the DFT code, 3 runs (255 atoms): 129 to 156 s each on one H100.", "r²SCAN relaxation and search for lower states, in the DFT code, 3 runs (255 atoms): 1,025 to 1,432 s each on 32 vCPUs (AMD EPYC 9755, Intel Xeon 6975P-C)."]}